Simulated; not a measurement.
{"formula": "Ba3S4Br2", "space_group": "C2/c", "property": "effective masses", "method": {"name": "r²SCAN+rVV10 without spin–orbit coupling or phonons, as the bare bands' conductivity masses, averaged over each edge's carriers at 300 K", "program": "The DFT code and BoltzTraP2 26.3.1", "known_error": "In our tests against HSE06 with spin–orbit coupling, r²SCAN's mean masses were 8% off for the electrons of 12 semiconductors and 13% off for the holes of nine, which were mostly too light."}, "notes": ["A carrier's mass is the harmonic mean over directions.", "The distance to the next band is the least at one k-point, among the states within 0.1 eV of the edge.", "Coordinates of k are in the reciprocal axes of the conventional cell.", "The remaining notes are on the crystal's structure and ground state.", "The gap in r²SCAN+rVV10 is typically 20 to 30% too narrow, by our tests."], "values": {"electron_mass_mₑ": 1.1, "electron_masses_by_direction_mₑ": {"at 22° from [101]": 0.52, "along b": 1.3, "at 10° from [10−1]": 12}, "electron_density_of_states_mass_mₑ": 3.0, "effective_density_of_conduction_states_at_300_K_per_cm3": 1.3e+20, "conduction_bottom_at": "zone-boundary point k = (0.5, 0.5, −0.5)", "distance_to_the_next_conduction_band_eV": 0.12, "hole_mass_mₑ": 2.3, "hole_masses_by_direction_mₑ": {"at 25° from the normal to the ab plane": 1.2, "along [10−1]": 2.6, "along b": 8.5}, "hole_density_of_states_mass_mₑ": 2.6, "effective_density_of_valence_states_at_300_K_per_cm3": 1e+20, "valence_top_at": "Γ", "distance_to_the_next_valence_band_eV": 0.08}, "structure": {"cell": {"a": 14.488, "b": 9.805, "c": 8.056, "beta": 103.44}, "sites": [["Ba", "4e", 0, 0.1605, 0.25], ["Ba", "8f", 0.1722, 0.3998, 0.7542], ["S", "8f", 0.0341, 0.405, 0.0035], ["S", "8f", 0.1997, 0.293, 0.3982], ["Br", "8f", 0.1312, 0.0974, 0.9358]], "relaxed_in": "r²SCAN+rVV10", "starting_structure": "a guess, made by putting other elements into another crystal's structure, and relaxing or resizing it with learned potentials"}, "ground_state": {"method": "r²SCAN+rVV10", "program": "dft", "energy_above_hull_meV_per_atom": 7, "magnetic_order": "none"}, "run_times": {"this_property": ["r²SCAN+rVV10 single point with band energies, 6 runs (18 atoms, 24 k-points): from 16 s (bands at 32 k-points) to 61 s (bands at 320 k-points) on 16 vCPUs (Intel Xeon), summing to 4.0 min.", "BoltzTraP2, band interpolation and Boltzmann transport (18 atoms, 8 bands, 731 irreducible k-points): 26 s on 4 vCPUs (AMD EPYC).", "Together these used 66 vCPU-minutes."]}}